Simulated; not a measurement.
{"formula": "KRaGdWO6", "space_group": "F-43m", "property": "magnetic ground state among collinear orders", "method": {"name": "r²SCAN", "program": "dft", "known_error": "On compounds whose moments are Gd's in our tests, it told rightly whether a magnet has a net moment or is an antiferromagnet in 74 of 88, and gave a net moment to 14 of the 68 antiferromagnets."}, "notes": ["The moments are spins alone, and a site's is that within a sphere whose radius is about 0.4 of its atom's shortest bond.", "The values with spin–orbit coupling rest on a further run, with no atom moved and the spins started along c. All the others leave it out.", "Nearly all the compounds of Ra from which the hull is built are copies of like elements' compounds, so a missing competing phase is likelier than usual.", "The gap in r²SCAN is typically 20 to 30% too narrow, by our tests."], "caution": "Some of these results are doubtful; see the notes after them.", "values": {"magnetic_order": "ferromagnetic", "kind_of_order_is_decided_in_this_method": false, "net_moment_μB_per_formula_unit": 7.0, "magnetisation_T": 0.54, "site_moments_μB": {"Gd": 6.85}, "with_spin_orbit": {"sizes_of_spin_moments_μB": {"Gd": 6.82}, "net_spin_moment_μB_per_formula_unit": 6.97}, "without_it_on_the_same_k_points": {"sizes_of_spin_moments_μB": {"Gd": 6.85}, "net_spin_moment_μB_per_formula_unit": 7.0}, "list_of_orders": [{"order": "parallel spins", "energy_meV_per_magnetic_atom": 0}, {"order": "spins opposed in half of the Gd–Gd pairs at 5.97 Å", "energy_meV_per_magnetic_atom": 0.1}, {"order": "spins opposed in 2/3 of the Gd–Gd pairs at 5.97 Å", "energy_meV_per_magnetic_atom": 0.2}]}, "structure": {"cell": {"a": 8.445}, "sites": [["K", "4a", 0, 0, 0], ["Ra", "4b", 0.5, 0.5, 0.5], ["Gd", "4c", 0.25, 0.25, 0.25], ["W", "4d", 0.75, 0.75, 0.75], ["O", "24g", 0.5215, 0.25, 0.25]], "relaxed_in": "r²SCAN", "starting_structure": "a guess, made by putting other elements into another crystal's structure, with its cell estimated from like compounds, by learned potentials and a fit to DFT's volumes"}, "ground_state": {"method": "r²SCAN", "program": "dft", "energy_above_hull_meV_per_atom": 0}, "notes_on_the_results": {"notes": ["By their coarse meshes of k-points, the list's energies can be several meV off.", "The lowest orders that were compared lie within 1 meV per magnetic atom of each other, so in this method the crystal would order only below about 10 K, if at all, unless other pairs of spins couple more strongly.", "The magnetic order is undecided, since the lowest states are too close to rank with confidence. One of them has opposed spins and no net moment, and the values are for another.", "This is the lowest state found from three collinear starts. The list's distances and energies, per Gd, are from rougher runs with fewer k-points, on the structure relaxed from parallel spins. With the full k-points, and relaxed only where that promised a gain, the best other state lies 0.1 meV per Gd higher. The gap depends on the order: in r²SCAN and on the same k-points, another state, with opposed spins and no net moment, has a gap that is 0.08 eV wider."]}}